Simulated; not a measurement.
{"title": "Ordered monolayers of R–SH (R = phenyl) on bare Rh(111)", "method": "Plane-wave PAW DFT in VASP 6.6.1, at 0 K with no vibrations. rev-vdW-DF2 relaxed the structures, and r²SCAN+rVV10, optB88-vdW and BEEF-vdW are single points on those. The three vdW-DFs use VASP's recommended PAW datasets at 500 eV, and r²SCAN+rVV10 harder ones at 600 eV. The single points have real-space projectors, a dipole correction and on a metal a finer mesh of k-points than the relaxations. Smearing is Gaussian, of 0.15 eV on a metal and otherwise 0.03, and energies are extrapolated to none. At each density, rigid molecules with extended chains were packed from random starts, the learned potential PET-MAD-S with D3 relaxed and varied the best of those, and DFT relaxed the lowest few. The free molecule is the lowest of up to four conformers, with its chain extended. Further searches started with a ring lying flat on the face, and at each density also with an upright molecule beside it. That one had to stay bound to the face.", "known_errors": "This kind of calculation missed our marks against measured monolayers, each of which was compared at its measured density, or else at the one with the lowest energy per molecule. For 33 layers the change of work function was off by 0.5 to 0.6 eV (69 to 87%, by the functional), mostly too negative, which is about as poor as guessing one value. Only 8 of those were measured from a clean face, and there rev-vdW-DF2 was off by 0.4 eV (56%). The tilts of 22 were off by 23° (109%), mostly too large. The thicknesses of 13 were off by 18%, and the densities of 18 by 19%, both mostly too small. The energies are unchecked. A second, harder search of 55 random layers found a packing over 0.1 eV lower for 3 of them, by up to 0.3 eV (16%). It moved their changes of work function, which depend strongly on the packing, by about 0.14 eV (12%) on average, and by up to 1.6 eV. Finer k-points moved 16 layers' energies by at most 0.02 eV (0.3% on average). The layer is a perfect crystal with at most three molecules in its cell, on a flat face. So small a cell can space the heads unevenly, which overstates a layer's crowding. A real layer has disordered chains, domains and pinholes, and may rebuild the face, as thiolates do on Cu, Ag and Au by binding adatoms. The search started from the stated form of the head, with acidic protons free to move, so another form may be lower. No barrier to forming the layer, or to its falling apart, was calculated. The energies leave out the entropy that a gas loses on binding, and any solvent, so they don't by themselves say which density forms. ", "face": {"name": "bare Rh(111)", "made": "The slab was cut from the bulk crystal, with 4 atomic layers. The lowest 2 are held at the bulk's places. It keeps the lattice constants of r²SCAN+rVV10, and was relaxed again in each layer's own cell.", "caveat": "In r²SCAN+rVV10 this slab is slightly lower with weak magnetic moments, which are probably an artefact of the functional."}, "molecule": {"formula": "C₆H₆S", "smiles": "Sc1ccccc1", "R": "phenyl"}, "equation": "R–SH → RS* + ½ H₂", "notation": "* marks what is on the face, and a negative energy is downhill from the clean face and the gas. A tilt is from the face's normal, and the thickness runs from the clean face's highest atom to each molecule's highest, both other than H, and is averaged over the cell's molecules. The change of work function is that of the vacuum level over the face, against that under the slab.", "layers": [{"molecules_per_nm²": 4.6, "area_per_molecule_Å²": 21.7, "molecules_in_the_cell": 2, "k_points": "5×9", "energy_of_the_equation_per_molecule_eV": {"rev-vdW-DF2": -2.05, "r²SCAN+rVV10": -2.31, "optB88-vdW": -2.08, "BEEF-vdW": -1.5}, "energy_per_area_in_rev-vdW-DF2_eV_per_nm²": -9.4, "change_of_work_function_eV": {"rev-vdW-DF2": -2.26, "r²SCAN+rVV10": -2.22, "optB88-vdW": -2.21, "BEEF-vdW": -2.05}, "work_function_of_the_clean_slab_eV": {"rev-vdW-DF2": 5.46, "r²SCAN+rVV10": 5.25, "optB88-vdW": 5.47, "BEEF-vdW": 5.36}, "tilt_of_each_tail_degrees": [12, 21], "thickness_Å": 6.1, "each_molecule's_bonds_to_the_face_Å": ["S–Rh 2.25, S–Rh 2.25, S–Rh 2.31", "S–Rh 2.26, S–Rh 2.27, S–Rh 2.35"], "packings_relaxed_with_the_potential": 58, "DFT's_other_packings_above_it_eV_per_molecule": [0.03, 0.16]}, {"molecules_per_nm²": 4.02, "area_per_molecule_Å²": 24.9, "molecules_in_the_cell": 2, "k_points": "4×9", "energy_of_the_equation_per_molecule_eV": {"rev-vdW-DF2": -2.17, "r²SCAN+rVV10": -2.43, "optB88-vdW": -2.12, "BEEF-vdW": -1.36}, "energy_per_area_in_rev-vdW-DF2_eV_per_nm²": -8.7, "change_of_work_function_eV": {"rev-vdW-DF2": -1.89, "r²SCAN+rVV10": -1.85, "optB88-vdW": -1.86, "BEEF-vdW": -1.7}, "work_function_of_the_clean_slab_eV": {"rev-vdW-DF2": 5.45, "r²SCAN+rVV10": 5.25, "optB88-vdW": 5.46, "BEEF-vdW": 5.36}, "tilt_of_each_tail_degrees": [66, 23], "thickness_Å": 4.9, "each_molecule's_bonds_to_the_face_Å": ["C–Rh 2.22, C–Rh 2.25, S–Rh 2.30, S–Rh 2.32, C–Rh 2.53, C–Rh 2.61, S–Rh 2.87", "S–Rh 2.27, S–Rh 2.28, S–Rh 2.42"], "packings_relaxed_with_the_potential": 73, "DFT's_other_packings_above_it_eV_per_molecule": [0.05, 0.08, 0.08], "doubts": ["Some of these results are doubtful; see the notes after them."], "notes_on_the_results": {"doubts": ["A ring has leant over, and binds the metal through its own carbons, so its values are unlike an upright layer's, which in BEEF-vdW is often the lower."]}}, {"molecules_per_nm²": 3.22, "area_per_molecule_Å²": 31.1, "molecules_in_the_cell": 2, "k_points": "5×6", "energy_of_the_equation_per_molecule_eV": {"rev-vdW-DF2": -2.73, "r²SCAN+rVV10": -3.05, "optB88-vdW": -2.59, "BEEF-vdW": -1.8}, "energy_per_area_in_rev-vdW-DF2_eV_per_nm²": -8.8, "change_of_work_function_eV": {"rev-vdW-DF2": -1.87, "r²SCAN+rVV10": -1.82, "optB88-vdW": -1.83, "BEEF-vdW": -1.67}, "work_function_of_the_clean_slab_eV": {"rev-vdW-DF2": 5.46, "r²SCAN+rVV10": 5.25, "optB88-vdW": 5.47, "BEEF-vdW": 5.37}, "tilt_of_each_tail_degrees": [86, 27], "thickness_Å": 4.1, "each_molecule's_bonds_to_the_face_Å": ["C–Rh 2.15, C–Rh 2.16, C–Rh 2.16, C–Rh 2.17, C–Rh 2.20, C–Rh 2.22, S–Rh 2.30, S–Rh 2.37, S–Rh 2.94", "S–Rh 2.28, S–Rh 2.32, S–Rh 2.45"], "packings_relaxed_with_the_potential": 52, "doubts": ["Some of these results are doubtful; see the notes after them."], "notes_on_the_results": {"doubts": ["A ring has leant over, and binds the metal through its own carbons, so its values are unlike an upright layer's, which in BEEF-vdW is often the lower."]}}], "between_the_densities": {"molecules_per_nm²_with_the_lowest_energy_per_molecule": {"rev-vdW-DF2": 3.22, "r²SCAN+rVV10": 3.22, "optB88-vdW": 3.22, "BEEF-vdW": 3.22}, "one_density_is_within_0.05_eV_of_the_lowest_in_every_method": true, "energy_of_each_added_molecule_eV": {"from 3.22 to 4.02 per nm²": {"rev-vdW-DF2": 0.1, "r²SCAN+rVV10": 0.0, "optB88-vdW": -0.2, "BEEF-vdW": 0.4}, "from 4.02 to 4.60 per nm²": {"rev-vdW-DF2": -1.2, "r²SCAN+rVV10": -1.5, "optB88-vdW": -1.8, "BEEF-vdW": -2.5}}, "note": "An added molecule's energy is a small difference between two layers, which magnifies their errors several times."}, "structure_of_one_layer": {"molecules_per_nm²": 4.6, "cell_Å": [[-6.696, -6.959, 0.0], [4.018, -2.32, 0.0], [0.0, 0.0, 30.0]], "atoms_Å": ["Rh 2.68 -3.09 1.00 held", "Rh 0.00 -1.55 3.19 held", "Rh 1.33 -2.32 5.38", "Rh 2.69 -3.11 7.50", "Rh 0.00 -3.09 1.00 held", "Rh 1.34 -3.87 3.19 held", "Rh -1.34 -2.32 5.37", "Rh -0.01 -3.06 7.60", "Rh -2.68 -7.73 1.00 held", "Rh -5.36 -6.19 3.19 held", "Rh -4.02 -6.96 5.33", "Rh -2.69 -7.75 7.58", "Rh 1.34 -0.77 1.00 held", "Rh 2.68 -1.55 3.19 held", "Rh -0.00 -0.01 5.37", "Rh 1.29 -0.80 7.60", "Rh -1.34 -5.41 1.00 held", "Rh 0.00 -6.19 3.19 held", "Rh -2.68 -4.64 5.39", "Rh -1.36 -5.42 7.57", "Rh -4.02 -5.41 1.00 held", "Rh -2.68 -6.19 3.19 held", "Rh -1.34 -6.96 5.39", "Rh -4.03 -5.40 7.58", "Rh -2.68 -3.09 1.00 held", "Rh -1.34 -3.87 3.19 held", "Rh -0.00 -4.64 5.33", "Rh -2.68 -3.09 7.58", "S -8.00 -4.61 9.22", "C -7.57 -4.47 10.95", "C -7.07 -5.59 11.62", "C -6.80 -5.49 12.99", "C -7.02 -4.29 13.67", "C -7.51 -3.17 12.98", "C -7.79 -3.26 11.61", "H -6.88 -6.51 11.07", "H -6.40 -6.35 13.52", "H -6.81 -4.22 14.74", "H -7.67 -2.23 13.50", "H -8.18 -2.40 11.06", "S -3.96 -2.28 9.26", "C -3.32 -2.04 10.92", "C -4.22 -2.14 11.98", "C -3.75 -1.95 13.29", "C -2.40 -1.69 13.52", "C -1.51 -1.61 12.44", "C -1.96 -1.78 11.13", "H -5.28 -2.35 11.79", "H -4.46 -2.01 14.12", "H -2.04 -1.55 14.54", "H -0.45 -1.45 12.62", "H -1.28 -1.74 10.28"]}, "run_times": ["rev-vdW-DF2 relaxation of a molecule in VASP, with the learned potential PET-MAD-S choosing the steps (13 atoms): 258 s on 32 vCPUs (AMD EPYC).", "single points of a molecule in VASP, in rev-vdW-DF2, optB88-vdW, BEEF-vdW (13 atoms): 193 s on 32 vCPUs (AMD EPYC).", "single points of a molecule in VASP, in r²SCAN+rVV10 (13 atoms): 223 s on 32 vCPUs (AMD EPYC).", "rev-vdW-DF2 relaxation of a molecule in VASP, with the learned potential PET-MAD-S choosing the steps (2 atoms): 160 s on 8 vCPUs (AMD EPYC).", "single points of a molecule in VASP, in rev-vdW-DF2, optB88-vdW, BEEF-vdW (2 atoms): 206 s on 8 vCPUs (AMD EPYC).", "single points of a molecule in VASP, in r²SCAN+rVV10 (2 atoms): 183 s on 8 vCPUs (AMD EPYC).", "search over packings with the learned potential PET-MAD-S and D3, 5 runs (52 to 64 atoms): 154 to 442 s each on 32 vCPUs (AMD EPYC, Intel Xeon).", "rev-vdW-DF2 relaxation in VASP, with the learned potential PET-MAD-S choosing the steps, 8 runs (52 to 64 atoms): 1,333 to 3,667 s each on 32 vCPUs (AMD EPYC, Intel Xeon).", "rev-vdW-DF2 relaxation in VASP, with the learned potential PET-MAD-S choosing the steps, 14 runs (20 to 40 atoms): 1,111 to 3,540 s each on 16 vCPUs (AMD EPYC, Intel Xeon).", "single points in VASP, in rev-vdW-DF2, optB88-vdW, BEEF-vdW, 7 runs (52 to 64 atoms): 2,657 to 4,996 s each on 32 vCPUs (AMD EPYC, Intel Xeon).", "single points in VASP, in rev-vdW-DF2, optB88-vdW, BEEF-vdW, 7 runs (28 to 40 atoms): 3,352 to 5,861 s each on 16 vCPUs (AMD EPYC, Intel Xeon).", "single points in VASP, in r²SCAN+rVV10, 6 runs (28 to 64 atoms): 3,214 to 9,289 s each on 32 vCPUs (AMD EPYC).", "single points in VASP, in rev-vdW-DF2, with spin, 3 runs (52 to 64 atoms): 1,102 to 3,368 s each on 32 vCPUs (AMD EPYC).", "search over packings with the learned potential PET-MAD-S and D3, 2 runs (32 atoms): 100 to 192 s each on 16 vCPUs (Intel Xeon)."]}